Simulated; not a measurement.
{"material": "amorphous As₅₁Se₄₉", "family": "chalcogenide glasses", "design": {"Ge": 0, "As": 51, "Sb": 0, "Si": 0, "Ga": 0, "chalcogens": {"Se": 100}}, "nominal_atomic_percent": {"As": 51, "Se": 49.0}, "method": "One small cell of this glass, which a learned potential quenched from the melt. r²SCAN-D3 in the DFT code relaxed the atoms without spin, in a cell whose volume the potential had set, and HSE06 was run on the result. A gap lies between a cell's highest filled and lowest empty levels at Γ. The gap without tail states leaves about four orbitals per hundred atoms out of each band. The formation energy is from the elements' crystals, with no correction. The quench is many orders of magnitude faster than any real melt's, and the glass has no hydrogen or pores, so a deposited film may be denser or lighter. This composition may crystallise or unmix when it is really melted. In tests r²SCAN-D3 lowered the potential's resting cells by 20 to 75 meV/atom, so the potential's structures are approximate.", "check_against_measurements": "None of these values has been checked against measurements.", "atoms_in_the_cell": {"As": 40, "Se": 39}, "shows_crystalline_order": false, "formation_energy_ev_per_atom": -0.015, "r2scan_gap_ev": 1.073, "r2scan_gap_without_tail_states_ev": 1.571, "hse06_gap_ev": 1.488, "hse06_gap_without_tail_states_ev": 2.051, "relaxation": {"converged": true, "steps": 22, "energy_change_ev": -2.204, "largest_force_left_ev_per_angstrom": 0.054}, "structure_from_the_learned_potential": {"cubic_cell_side_angstrom": 13.305, "positions_angstrom": {"As": [[3.938, 0.151, 4.37], [6.598, 3.801, 5.977], [2.524, 10.629, 11.1], [10.121, 6.173, 0.287], [6.876, 1.023, 7.75], [10.923, 9.786, 0.928], [12.461, 6.634, 8.156], [10.28, 7.865, 5.752], [10.346, 11.64, 4.471], [3.533, 11.791, 9.134], [3.82, 8.538, 3.906], [2.002, 1.986, 9.512], [2.977, 8.347, 10.239], [1.474, 12.304, 7.77], [0.098, 10.576, 10.445], [4.735, 5.313, 2.561], [1.286, 4.284, 6.822], [10.061, 12.484, 7.75], [12.426, 3.178, 12.394], [3.328, 5.022, 12.319], [5.176, 1.889, 1.028], [6.014, 6.799, 6.907], [9.161, 9.036, 2.599], [2.636, 7.431, 12.543], [9.204, 3.344, 11.262], [2.035, 11.881, 3.838], [13.188, 0.829, 1.574], [9.001, 6.092, 4.541], [11.38, 2.593, 1.261], [5.64, 5.876, 12.66], [7.779, 10.615, 13.163], [7.328, 0.985, 0.008], [5.48, 8.569, 10.213], [9.958, 6.996, 8.056], [3.06, 10.295, 5.485], [12.675, 3.118, 4.475], [10.556, 1.672, 4.973], [10.482, 8.805, 11.172], [3.662, 6.738, 5.987], [1.132, 9.345, 1.488]], "Se": [[3.695, 4.723, 4.698], [5.708, 9.007, 7.823], [6.153, 3.267, 8.277], [7.355, 10.597, 2.242], [8.908, 4.052, 0.269], [9.972, 9.255, 8.859], [3.895, 0.599, 10.189], [9.756, 6.536, 11.226], [2.92, 10.951, 1.81], [1.608, 7.859, 3.339], [12.881, 8.329, 11.18], [12.174, 4.448, 2.529], [2.831, 4.514, 1.303], [7.087, 2.163, 11.242], [10.871, 1.578, 11.466], [12.661, 4.24, 8.342], [9.875, 0.308, 3.137], [8.541, 11.646, 6.09], [6.226, 3.407, 2.561], [9.911, 11.777, 0.033], [8.19, 7.338, 1.156], [0.448, 10.145, 8.116], [9.237, 1.403, 8.179], [6.891, 1.488, 5.381], [11.805, 13.066, 5.953], [4.794, 8.022, 0.126], [2.364, 2.125, 7.119], [1.001, 1.787, 12.984], [8.942, 4.475, 6.313], [2.801, 5.646, 8.092], [6.999, 7.464, 4.82], [6.285, 12.325, 12.359], [12.469, 6.889, 5.745], [5.216, 13.191, 2.368], [5.055, 11.621, 5.502], [12.571, 10.58, 2.499], [5.896, 6.199, 10.262], [1.068, 1.781, 3.446], [0.269, 0.285, 9.411]]}}, "structure_relaxed_by_dft": {"cubic_cell_side_angstrom": 13.305, "positions_angstrom": {"As": [[4.029, 0.212, 4.392], [6.119, 3.279, 6.274], [2.567, 10.173, 10.997], [10.188, 6.807, 0.277], [6.956, 0.311, 7.733], [11.087, 9.988, 0.966], [12.643, 6.614, 7.839], [10.023, 7.299, 5.764], [10.314, 12.323, 4.186], [3.462, 11.586, 9.202], [3.843, 8.552, 3.81], [1.645, 1.732, 9.439], [3.029, 7.981, 9.879], [1.431, 11.991, 7.737], [0.148, 10.205, 10.405], [4.511, 5.397, 2.513], [1.663, 4.299, 7.187], [10.437, 12.414, 7.703], [12.392, 3.657, 12.455], [3.505, 4.799, 12.109], [5.217, 1.993, 1.147], [5.456, 6.499, 6.664], [9.56, 9.398, 2.92], [2.753, 7.187, 12.221], [9.146, 3.961, 11.227], [2.115, 11.906, 3.81], [13.103, 0.901, 1.286], [8.657, 5.38, 4.937], [11.243, 2.616, 1.106], [5.787, 5.735, 12.524], [8.101, 10.998, 0.214], [7.468, 1.402, 0.211], [5.486, 8.365, 9.995], [10.151, 6.749, 8.191], [3.081, 10.306, 5.434], [13.024, 3.309, 4.438], [10.961, 2.187, 5.403], [10.584, 9.227, 10.932], [3.237, 6.96, 5.636], [1.212, 9.641, 1.252]], "Se": [[3.178, 4.855, 4.454], [5.914, 8.67, 7.637], [5.677, 2.277, 8.394], [7.817, 11.011, 2.673], [9.145, 4.627, 0.279], [9.921, 9.114, 8.631], [3.463, 0.39, 10.338], [9.052, 7.502, 11.589], [2.949, 11.24, 1.648], [1.768, 7.899, 2.817], [12.68, 7.99, 10.992], [11.826, 4.37, 2.696], [2.834, 4.401, 1.116], [7.113, 2.672, 11.497], [10.849, 2.25, 11.204], [12.725, 4.282, 8.352], [9.84, 1.284, 3.458], [8.906, 11.541, 5.996], [6.198, 3.584, 2.636], [10.212, 12.114, 0.248], [8.568, 7.393, 1.981], [0.31, 9.93, 8.011], [9.23, 1.004, 8.447], [6.967, 1.133, 5.482], [11.98, 13.302, 5.872], [4.874, 7.891, 13.19], [1.911, 1.882, 7.027], [0.844, 2.044, 12.692], [8.171, 4.37, 7.039], [3.342, 4.76, 8.701], [6.728, 6.879, 4.654], [6.694, 12.631, 12.536], [12.32, 6.642, 5.405], [5.321, 13.214, 2.384], [5.051, 11.698, 5.606], [12.723, 10.664, 2.556], [6.196, 6.062, 10.132], [0.986, 1.687, 3.209], [0.064, 13.229, 9.331]]}}, "run_times": ["a learned potential's quench at 0.5 K/ps in LAMMPS, 4 melts to a run, 4 runs (400 atoms): 5,828 to 5,893 s each on 4 vCPUs (AMD EPYC).", "a learned potential's quench of 6 small cells in LAMMPS (79 atoms): 249 s on 4 vCPUs (Intel Xeon).", "r²SCAN-D3 relaxation, 6 runs (79 to 82 atoms): 217 to 417 s each on 16 vCPUs (AMD EPYC, Intel Xeon).", "r²SCAN-D3 single point, 6 runs (79 to 82 atoms): 10 to 22 s each on 16 vCPUs (AMD EPYC, Intel Xeon).", "HSE06 single point, 6 runs (79 to 82 atoms): 28 to 63 s each on 16 vCPUs (AMD EPYC, Intel Xeon)."]}